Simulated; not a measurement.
{"material": "amorphous Si₅₃Sr₄₀Sc₇ oxide", "family": "silicate, aluminate and oxynitride glasses", "design": {"Al": 0, "Mg": 0, "Sr": 40, "La": 0, "Y": 0, "Sc": 7, "Ta": 0, "Ti": 0, "nitrogen": 0}, "nominal_atomic_percent": {"Si": 20.66, "Sr": 15.6, "Sc": 2.73, "O": 61.01}, "method": "One small cell of this glass, which a learned potential quenched from the melt. r²SCAN in the DFT code relaxed the atoms without spin, in a cell whose volume the potential had set, and HSE06 was run on the result. A gap lies between a cell's highest filled and lowest empty levels at Γ, so tail and defect states count. The formation energy is from the elements' crystals and O₂ and N₂ molecules, with no correction. The quench is many orders of magnitude faster than any real melt's, and the glass has no hydrogen or pores, so a deposited film may be denser or lighter. This composition may crystallise or unmix when it is really melted.", "check_against_measurements": "None of these values has been checked against measurements.", "atoms_in_the_cell": {"O": 47, "Sc": 2, "Si": 16, "Sr": 12}, "shows_crystalline_order": false, "formation_energy_ev_per_atom": -3.162, "r2scan_gap_ev": 4.338, "hse06_gap_ev": 5.355, "relaxation": {"converged": true, "steps": 7, "energy_change_ev": -0.111, "largest_force_left_ev_per_angstrom": 0.056}, "structure_from_the_learned_potential": {"cubic_cell_side_angstrom": 10.483, "positions_angstrom": {"O": [[6.572, 9.56, 9.91], [9.178, 8.431, 0.288], [10.401, 9.467, 6.047], [5.498, 2.451, 9.014], [0.795, 1.157, 8.317], [2.499, 0.098, 10.055], [4.555, 8.363, 8.464], [4.084, 3.125, 0.695], [3.687, 5.982, 4.711], [0.355, 6.405, 0.316], [9.917, 3.565, 4.882], [5.003, 2.969, 4.093], [6.13, 6.021, 5.833], [5.5, 0.102, 7.75], [3.864, 9.921, 3.333], [1.557, 4.708, 7.067], [9.41, 5.955, 5.961], [2.701, 1.125, 5.141], [3.873, 5.937, 9.424], [10.375, 0.379, 0.154], [2.031, 7.734, 8.473], [3.373, 8.04, 0.365], [9.757, 1.031, 4.682], [7.851, 1.441, 7.907], [9.531, 7.019, 8.448], [6.317, 9.435, 2.568], [7.083, 5.187, 8.325], [5.841, 0.405, 4.784], [2.704, 1.422, 2.38], [2.279, 7.347, 2.95], [9.015, 5.448, 3.279], [1.899, 7.586, 5.749], [5.671, 2.397, 6.56], [6.239, 1.685, 1.069], [1.214, 10.079, 3.63], [2.165, 3.989, 2.236], [9.33, 9.185, 3.423], [8.193, 6.065, 0.137], [7.117, 8.412, 7.572], [6.433, 4.192, 0.229], [5.282, 8.245, 4.75], [1.026, 5.55, 4.386], [8.947, 3.771, 9.685], [5.778, 6.19, 3.105], [8.964, 2.518, 2.557], [1.544, 2.479, 0.181], [7.514, 2.479, 4.719]], "Sc": [[0.916, 6.507, 7.233], [7.763, 6.597, 7.057]], "Si": [[2.613, 0.427, 3.716], [9.053, 2.344, 4.138], [5.586, 2.766, 0.123], [1.184, 1.001, 9.898], [9.906, 5.222, 4.592], [7.693, 4.747, 9.755], [5.93, 2.022, 4.978], [2.639, 2.723, 1.383], [6.266, 1.537, 7.847], [3.411, 7.485, 9.319], [5.399, 9.611, 3.862], [5.257, 6.605, 4.589], [9.519, 7.001, 10.105], [5.991, 9.171, 8.473], [2.193, 6.77, 4.412], [10.249, 9.935, 4.515]], "Sr": [[6.812, 3.998, 2.758], [9.986, 3.038, 7.589], [3.675, 5.917, 1.49], [2.566, 3.547, 4.743], [8.233, 0.255, 1.365], [2.27, 9.902, 7.094], [7.896, 7.522, 2.382], [4.704, 4.737, 7.575], [1.112, 8.737, 1.282], [4.593, 10.119, 0.765], [9.2, 9.839, 8.374], [10.321, 4.233, 1.249]]}}, "structure_relaxed_by_dft": {"cubic_cell_side_angstrom": 10.483, "positions_angstrom": {"O": [[6.501, 9.561, 9.899], [9.146, 8.454, 0.264], [10.437, 9.489, 6.058], [5.519, 2.398, 9.033], [0.819, 1.183, 8.302], [2.516, 0.114, 10.052], [4.534, 8.339, 8.416], [4.064, 3.076, 0.664], [3.689, 5.967, 4.757], [0.298, 6.416, 0.337], [9.935, 3.562, 4.896], [5.033, 2.992, 4.12], [6.138, 6.038, 5.835], [5.504, 0.083, 7.709], [3.872, 9.944, 3.348], [1.537, 4.732, 7.085], [9.438, 5.951, 5.984], [2.709, 1.16, 5.126], [3.854, 5.933, 9.378], [10.378, 0.358, 0.116], [1.997, 7.74, 8.493], [3.371, 8.021, 0.338], [9.773, 1.023, 4.662], [7.863, 1.418, 7.927], [9.496, 6.964, 8.466], [6.318, 9.418, 2.583], [7.079, 5.183, 8.326], [5.861, 0.417, 4.775], [2.686, 1.428, 2.374], [2.335, 7.332, 2.945], [8.99, 5.451, 3.315], [1.898, 7.59, 5.743], [5.705, 2.39, 6.569], [6.247, 1.707, 1.101], [1.24, 10.062, 3.635], [2.197, 3.996, 2.221], [9.36, 9.149, 3.445], [8.14, 6.073, 0.165], [7.122, 8.401, 7.583], [6.379, 4.207, 0.23], [5.255, 8.254, 4.759], [1.018, 5.561, 4.352], [8.906, 3.765, 9.726], [5.769, 6.197, 3.122], [8.975, 2.535, 2.557], [1.506, 2.48, 0.191], [7.531, 2.475, 4.707]], "Sc": [[0.9, 6.524, 7.233], [7.771, 6.599, 7.075]], "Si": [[2.615, 0.443, 3.713], [9.073, 2.343, 4.137], [5.582, 2.752, 0.132], [1.189, 0.994, 9.881], [9.909, 5.223, 4.609], [7.663, 4.756, 9.777], [5.954, 2.027, 4.987], [2.621, 2.711, 1.367], [6.284, 1.508, 7.844], [3.397, 7.478, 9.294], [5.4, 9.62, 3.871], [5.246, 6.611, 4.602], [9.469, 7.011, 10.119], [5.963, 9.152, 8.451], [2.202, 6.77, 4.411], [10.273, 9.925, 4.519]], "Sr": [[6.834, 3.999, 2.777], [10.015, 3.094, 7.628], [3.706, 5.921, 1.456], [2.553, 3.553, 4.747], [8.245, 0.264, 1.275], [2.342, 9.884, 7.077], [7.911, 7.539, 2.42], [4.692, 4.743, 7.571], [1.103, 8.726, 1.253], [4.574, 10.109, 0.786], [9.233, 9.854, 8.295], [10.333, 4.247, 1.266]]}}, "run_times": ["a learned potential's quench at 7 K/ps in LAMMPS, 4 melts to a run, 4 runs (398 to 400 atoms): 2,780 to 4,301 s each on 4 vCPUs (AMD EPYC).", "a learned potential's quench of 6 small cells in LAMMPS (82 atoms): 160 s on 4 vCPUs (AMD EPYC).", "r²SCAN relaxation, 6 runs (77 to 82 atoms): 21 to 58 s each on 16 vCPUs (AMD EPYC).", "r²SCAN single point, 6 runs (77 to 82 atoms): 6 to 9 s each on 16 vCPUs (AMD EPYC).", "HSE06 single point, 6 runs (77 to 82 atoms): 14 to 38 s each on 16 vCPUs (AMD EPYC, Intel Xeon)."]}